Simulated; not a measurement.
{"formula": "Ni12In3Sb", "space_group": "P4/mmm", "property": "Bader charges", "method": {"name": "r²SCAN, with Bader's analysis of the density", "program": "our DFT code", "known_error": "In our tests on over 100 crystals, our DFT code's and VASP's mean charges of an element differed by 0.01 e in the median, and by about 0.3 e at most, in perchlorates, where our DFT code's match a calculation with all the electrons."}, "notes": ["Sites are numbered by element in the order of the structure's list, and are given only where an element's atoms differ by 0.05 e or more.", "A Bader charge is not an oxidation state: in a salt it's usually smaller, and in an alloy it also counts how the atoms share the space.", "Our own script averages the atoms' charges, and gives any maximum of the density on a bond between two like atoms of a non-metal or metalloid to those atoms.", "Electrons between the atoms, as in an electride, count as an atom's unless the density has a maximum there.", "The values leave out spin–orbit coupling."], "caution": "The crystal's structure or ground state is in some doubt; see the notes after the results.", "structure": {"cell": {"a": 3.692, "c": 14.795}, "sites": [["Ni", "1a", 0, 0, 0], ["Ni", "1b", 0, 0, 0.5], ["Ni", "2g", 0, 0, 0.2518], ["Ni", "4i", 0, 0.5, 0.1251], ["Ni", "4i", 0, 0.5, 0.3769], ["In", "1c", 0.5, 0.5, 0], ["In", "2h", 0.5, 0.5, 0.2499], ["Sb", "1d", 0.5, 0.5, 0.5]], "relaxed_in": "r²SCAN", "starting_structure": "a guess, made by putting other elements into a known structure and scaling its cell"}, "values": {"mean_charges_e": {"Ni": -0.16, "In": 0.54, "Sb": 0.35}, "charges_of_unlike_sites_e": {"Ni1": -0.18, "Ni2": -0.12, "Ni3": -0.17, "Ni4": -0.18, "Ni5": -0.15}, "mean_basin_volumes_Å3": {"Ni": 12.0, "In": 14.1, "Sb": 16.0}}, "ground_state": {"method": "r²SCAN", "program": "our DFT code", "energy_above_hull_meV_per_atom": 57, "magnetic_order": "antiferromagnetic", "kind_of_order_is_decided_in_this_method": false}, "notes_on_the_results": {"notes": ["The remaining notes are on the crystal's structure and ground state.", "The magnetic order is undecided, since the lowest states are too close to rank with confidence. DFT often gives a metal weak moments that the real one lacks, so this one's may not be real."]}, "run_times": {"this_property": ["Our DFT code, r²SCAN single point with Bader charges (32 atoms, 648 k-points, spin-polarised): 6.5 min on 16 vCPUs (Intel Xeon)."]}}